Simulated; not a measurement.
{"series": "Single impacts of Ar at 25 eV on Si(100)-(2×1), with one H on each dimer atom, after adding 5.1 HCl per nm², along the normal", "what_changes": "the aim", "about": "These values are gathered from the members' own records, and the series may have further members that aren't given here. A pair of members is compared in the methods that have both. The methods disagree on it if two put it in opposite orders, each by more than any stated margin, and it's otherwise too close to tell if one is within that margin. Signs are counted likewise. A percentage is null where the mean size is within the margin. Agreement between methods doesn't show that they're right.", "quantities": [{"quantity": "the projectile's greatest depth beneath the host's highest atom, in Å", "methods_and_checks": ["Each value is from one trajectory of a neutral atom into a slab at rest, by Born–Oppenheimer dynamics in VASP in the functional that is named. It hasn't been checked against measurements."], "members": [{"member": "a point 0.1 Å from the highest Si atom", "r²SCAN": -1.34}, {"member": "point 1 of an evenly scattered sequence", "note": "Its own record lists a doubt.", "r²SCAN": 5.35}]}, {"quantity": "the greatest kinetic energy of any of the slab's atoms, in eV", "methods_and_checks": ["Each value is from one trajectory of a neutral atom into a slab at rest, by Born–Oppenheimer dynamics in VASP in the functional that is named. It hasn't been checked against measurements."], "members": [{"member": "a point 0.1 Å from the highest Si atom", "r²SCAN": 4.8}, {"member": "point 1 of an evenly scattered sequence", "note": "Its own record lists a doubt.", "r²SCAN": 2.13}]}, {"quantity": "the potential energy at the step with the greatest force on the projectile, in eV", "methods_and_checks": ["Single points in VASP on structures from one r²SCAN trajectory for each member, counted from the slab at rest and the projectile far away. All the methods share those structures, and what an impact leaves is partly chance, so their agreement doesn't make a jump between members a trend. No such energy has been checked against a measurement."], "members": [{"member": "a point 0.1 Å from the highest Si atom", "r²SCAN": 13.26, "r²SCAN+rVV10": 13.13, "PBEsol": 12.44, "RPBE": 13.7}, {"member": "point 1 of an evenly scattered sequence", "note": "Its own record lists a doubt.", "r²SCAN": 15.89, "r²SCAN+rVV10": 15.65, "PBEsol": 13.83, "RPBE": 15.96}], "agreement": {"margin": 0.2, "all methods": {"on_each_member's_sign": {"agree": 2, "disagree": 0}, "on_each_pair's_order": {"agree": 1, "disagree": 0}}, "r²SCAN+rVV10 against r²SCAN": {"on_each_member's_sign": {"agree": 2, "disagree": 0}, "on_each_pair's_order": {"agree": 1, "disagree": 0}, "mean_difference": -0.185, "mean_absolute_difference_as_percent_of_the_mean_size": 1.3, "mean_absolute_difference_in_changes_between_members_as_percent_of_their_mean_size": 4.2}, "PBEsol against r²SCAN": {"on_each_member's_sign": {"agree": 2, "disagree": 0}, "on_each_pair's_order": {"agree": 1, "disagree": 0}, "mean_difference": -1.44, "mean_absolute_difference_as_percent_of_the_mean_size": 9.9, "mean_absolute_difference_in_changes_between_members_as_percent_of_their_mean_size": 47.1}, "RPBE against r²SCAN": {"on_each_member's_sign": {"agree": 2, "disagree": 0}, "on_each_pair's_order": {"agree": 1, "disagree": 0}, "mean_difference": 0.255, "mean_absolute_difference_as_percent_of_the_mean_size": 1.7, "mean_absolute_difference_in_changes_between_members_as_percent_of_their_mean_size": 14.1}}}, {"quantity": "the lasting energy of the relaxed slab and of all that left it, in eV", "methods_and_checks": ["Single points in VASP on structures from one r²SCAN trajectory for each member, counted from the slab at rest and the projectile far away. All the methods share those structures, and what an impact leaves is partly chance, so their agreement doesn't make a jump between members a trend. No such energy has been checked against a measurement. The periodic cells are small, which can change what leaves and the damage. Such cells were tested against much larger ones with Ar, on a learned potential. Where either cell lost an atom off its top, both lost as many in about 70%. The counts of broken bonds differed by 28% of their mean. Bonds are judged by distance."], "members": [{"member": "a point 0.1 Å from the highest Si atom", "note": "One k-point couples the damage to its periodic images, so each method's value includes +0.22 eV, by which a shifted 2×2 mesh changes r²SCAN's on the same structures.", "r²SCAN": 5.56, "r²SCAN+rVV10": 5.82, "PBEsol": 4.97, "RPBE": 4.66}, {"member": "point 1 of an evenly scattered sequence", "note": "One k-point couples the damage to its periodic images, so each method's value includes +0.45 eV, by which a shifted 2×2 mesh changes r²SCAN's on the same structures. Its own record lists a doubt."}]}]}